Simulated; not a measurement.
{"property": "local vibrational modes of a defect", "host": "polar orthorhombic HfO₂", "formula": "HfO2", "defect": "C on a site of O paired with an interstitial H", "symbol": "C_O–H_i", "charge": "-1", "space_group_of_the_host": "Pca2_1", "series": ["Local modes of an interstitial H paired with another defect, in polar orthorhombic HfO₂", "Local modes of C_O–H_i in polar orthorhombic HfO₂, by charge", "Local modes of C_O–H_i(-1) across hosts"], "method": "Every value is calculated by DFT, and not measured, in the plane-wave PAW program VASP 6.6.1, and is in the meta-GGA r²SCAN unless it's under another method's name. The cell has 96 sites, on the lattice of r²SCAN in our DFT code, with one mean-value k-point, a cutoff of 500 eV and the PAW files C_GW_new, H_GW, Hf_sv_GW and O_GW_new. Its charge has a uniform background, and its forces no correction for that. Each run began with a rough one in PBEsol, from neutral atoms, whose mismatch in charge can set off a BRMIX warning there. The form and spin that it starts from were the lowest at this charge in HSE06, in a search of many sites, shapes and spins in our DFT code, on an earlier build, in which this charge is stable for some Fermi levels. That leaves out states whose carrier spreads into the host's bands. Such a search misses a lower form in about 4% of cases. r²SCAN relaxed that start, and moved each light atom (H#1 and C#2) by ±0.02 Å along three axes. The other force constants began as the perfect supercell's in r²SCAN, with guessed springs for new bonds. Those that a local mode needs were then calculated, by further moves along it, until at least 95% of it lay along calculated moves. That analysis is by our own code. To compare methods, the screened hybrid HSE06 and the GGAs PBEsol and RPBE were each set to relax the defect in that cell, and to move it there along the highest of those modes, up to three (only the highest of a degenerate set), allowing for a small change in their shape. All keep that one lattice. Each method's own would change its values. A stretch's anharmonic levels solve Schrödinger's equation on r²SCAN's curve along that mode alone. That leaves out its coupling to bends, rotation and the neighbours' own motion, which matters most for H between two atoms or in a strong hydrogen bond. There is no dispersion term, spin–orbit coupling, temperature or zero-point expansion of the lattice.", "lab_check": "For modes of H, r²SCAN passed a check against 43 measured lines, mostly stretches, in Si, Ge, III–V and II–VI compounds and oxides. Taking the anharmonic fundamental where one is given, it was 3.3% off on average and 12% at worst, and its changes between defects in one host were 15% off, with the right sign in all 61 that were over 3%. Ten of those stretches have only a harmonic value, which was 5% too high on average. With the same anharmonic shifts, HSE06 was about 4% off (mostly too high), PBEsol 6% (mostly too low) and RPBE 3%. For modes of heavier atoms, r²SCAN passed a check against 45 measured lines in semiconductors, with none in an oxide. It found no mode for one. Its harmonic values of the rest were 2.0% off on average and 9% at worst, and its changes between defects in one host were 8% off, with the right sign in 269 of the 270 that were over 3%. HSE06 was about 2% off, and PBEsol and RPBE 3 to 4% too low. Over both H and heavier atoms, 45 isotope shifts were 4.6% off. Most of the measured lines were read in abstracts, reviews and tables, and no mode in a gap of the host's bands was among them.", "known_error": "In 95 defects in oxides, nitrides and other crystals with wide gaps, a cell of about twice this size changed local modes by 0.5% on average and 2.6% at most, but for one that relaxed otherwise. A 2×2×2 k-mesh changed those of about 120 defects by 0.2% on average and 3% at most. Harder PAW files at 950 eV changed 115 defects' modes by 0.5% on average and 7% at most. Moving every atom changed three defects' by at most 0.2%. A mode near a band's edge can count as local in one cell and not in another, and one can be missed if it's weakly localised, above all in a gap, or if it lies mostly on a displaced neighbour. Under 1,000 cm⁻¹ HSE06's values, which come from its forces, are now and then rough. ", "definitions": "A local mode here lies outside the perfect crystal's phonon bands (over 1% above their top, or in a gap and 2.5% clear of them), and has at least 30% of its kinetic energy on the light atoms and their neighbours. The defect's other atoms may have modes of their own, which are given apart, and only where they were calculated and lie over 2% above the bands. The point group is that of the atoms within about 3 Å of the defect, to 0.05 Å. Modes that it makes degenerate are given as one, at their mean, since the cell's shape and its k-points can split them, and can lower the point group too. Wavenumbers are harmonic unless they're called anharmonic, and are for each element's commonest isotope. Whether a mode shows in infrared absorption or Raman scattering isn't calculated. A light atom's force constants and own wavenumbers are with every other atom held, along its three principal axes, and aren't lines of a spectrum. Its quartiles are those of the wavenumbers among which its kinetic energy along that axis is shared once all atoms move. Inside the host's bands these are rough, since they rest mostly on the perfect crystal's force constants, and are no sharp lines. A small v is a vacancy.", "structure_in_r²SCAN": {"shape": "One H lies between the sites, with 1 C at 1.10 Å, 1 O at 1.87 Å and 1 Hf at 2.17 Å. One C lies on a 4-fold site of O, with 1 H at 1.10 Å, 4 Hf at 2.17 to 2.21 Å and 5 O at 2.60 to 2.74 Å. Those two atoms are 1.10 Å apart.", "point_group": "C1", "atoms_Å": {"H#1": "0.000 0.000 0.000", "C#2": "0.584 -0.710 -0.596", "Hf#3": "-0.833 0.144 -1.996", "Hf#4": "1.734 -2.087 -1.837", "Hf#5": "-0.467 -2.190 0.648", "Hf#6": "2.201 0.149 0.636", "O#7": "0.780 -0.796 1.992", "O#8": "1.257 -3.219 -0.091", "O#9": "0.710 -0.798 -3.242"}, "largest_force_left_eV/Å": 0.005}, "electrons_in_r²SCAN": {"net_spin_μB": 0, "least_gap_within_one_spin_at_the_k_point_eV": 3.62, "energies_of_other_net_spins_above_it_unrelaxed_eV": {"2 μB": 3.58}}, "top_of_the_host's_phonon_bands_in_r²SCAN": "786 cm⁻¹, from the force constants of a perfect cell of 144 sites. Those lack the long-range field of the longest longitudinal optical waves, which may lie higher, or in a gap. Without that field a gap among the optical bands can also close, and a mode in it then isn't listed.", "local_modes": [{"r²SCAN_wavenumber_cm⁻¹": 2983, "degeneracy": 1, "lies": "279% above the host's phonon bands", "motion": "It mainly stretches C#2–H#1.", "shares_of_its_kinetic_energy": {"H#1": 0.92, "C#2": 0.08}, "moves_for_a_longest_of_1": {"H#1": "-0.52 0.65 0.56", "C#2": "0.04 -0.05 -0.05"}, "changes_of_bonds_with_those_moves": {"H#1–C#2": 1.08, "H#1–Hf#3": 0.27, "H#1–Hf#6": 0.3, "H#1–Hf#5": 0.35}, "isotopes_in_r²SCAN": [{"change": "D in place of H at H#1", "wavenumber_cm⁻¹": 2193, "shift_cm⁻¹": -789.9, "ratio_of_H's_to_D's": 1.36}, {"change": "¹³C in place of ¹²C at C#2", "wavenumber_cm⁻¹": 2975, "shift_cm⁻¹": -8.8}], "anharmonic_in_r²SCAN": {"fundamental_cm⁻¹": 2835, "change_from_the_harmonic_%": -5.0, "first_overtone_cm⁻¹": 5519, "fundamental_with_D_cm⁻¹": 2114, "ratio_of_H's_to_D's": 1.341, "change_in_C#2–H#1_in_Å_and_energy_in_eV": ["-0.281 2.217", "-0.140 0.402", "0.000 0.000", "0.140 0.227", "0.281 0.696", "0.421 1.213", "0.561 1.690"]}, "by_method_cm⁻¹": {"r²SCAN": 2983, "HSE06": 2999, "PBEsol": 2813, "RPBE": 2903}, "methods'_range_as_%_of_their_mean": 6.4}, {"r²SCAN_wavenumber_cm⁻¹": 1024, "degeneracy": 1, "lies": "30% above the host's phonon bands", "motion": "H#1 moves across its bond to C#2: a bend, or wag.", "shares_of_its_kinetic_energy": {"H#1": 0.97}, "moves_for_a_longest_of_1": {"H#1": "0.71 -0.03 0.70"}, "changes_of_bonds_with_those_moves": {"H#1–Hf#3": 0.92, "H#1–Hf#6": -0.88}, "isotopes_in_r²SCAN": [{"change": "D in place of H at H#1", "no_value": "It then mixes with other modes, or no longer counts as local."}], "by_method_cm⁻¹": {"r²SCAN": 1024, "HSE06": 1027, "PBEsol": 1006, "RPBE": 1017}, "methods'_range_as_%_of_their_mean": 2.1}, {"r²SCAN_wavenumber_cm⁻¹": 806, "degeneracy": 1, "lies": "2% above the host's phonon bands, but so near them that the longest longitudinal optical waves, which the cell lacks, may reach it", "shares_of_its_kinetic_energy": {"C#2": 0.52, "H#1": 0.22, "O#8": 0.04, "O#7": 0.02}, "moves_for_a_longest_of_1": {"H#1": "0.30 0.83 -0.47", "C#2": "-0.37 0.08 -0.24", "O#7": "-0.03 -0.02 0.07", "O#8": "0.04 -0.10 0.03", "O#9": "-0.04 0.01 0.05"}, "changes_of_bonds_with_those_moves": {"H#1–Hf#3": -0.38, "H#1–Hf#6": -0.21, "H#1–Hf#5": 0.97, "C#2–Hf#3": -0.44, "C#2–Hf#4": 0.11, "C#2–Hf#6": 0.38, "C#2–O#7": 0.34, "C#2–O#8": 0.33, "C#2–O#9": -0.27}, "isotopes_in_r²SCAN": [{"change": "D in place of H at H#1", "no_value": "It then mixes with other modes, or no longer counts as local."}, {"change": "¹³C in place of ¹²C at C#2", "no_value": "It then mixes with other modes, or no longer counts as local."}], "by_method_cm⁻¹": {"r²SCAN": 806, "HSE06": 804, "PBEsol": 781, "RPBE": 800}, "methods'_range_as_%_of_their_mean": 3.1}], "light_atoms_in_r²SCAN": [{"atom": "H#1", "neighbours_Å": {"C#2": 1.096, "Hf#3": 2.168, "Hf#6": 2.296, "Hf#5": 2.331}, "principal_axes": [{"axis": "-0.51 0.65 0.56", "force_constant_eV/Å²": 30.6, "own_wavenumber_cm⁻¹": 2872, "quartiles_cm⁻¹": [2980, 2980, 2980]}, {"axis": "0.71 -0.04 0.70", "force_constant_eV/Å²": 3.82, "own_wavenumber_cm⁻¹": 1015, "quartiles_cm⁻¹": [1020, 1020, 1020]}, {"axis": "-0.48 -0.76 0.44", "force_constant_eV/Å²": 1.98, "own_wavenumber_cm⁻¹": 731, "quartiles_cm⁻¹": [710, 740, 760]}], "harmonic_zero_point_energy_saved_by_D_meV": 82}, {"atom": "C#2", "neighbours_Å": {"H#1": 1.096, "Hf#3": 2.168, "Hf#4": 2.181, "Hf#5": 2.201, "Hf#6": 2.207, "O#7": 2.598, "O#8": 2.646, "O#9": 2.65}, "principal_axes": [{"axis": "-0.56 0.63 0.54", "force_constant_eV/Å²": 47.2, "own_wavenumber_cm⁻¹": 1035, "quartiles_cm⁻¹": [550, 700, 760]}, {"axis": "0.64 -0.07 0.76", "force_constant_eV/Å²": 23.1, "own_wavenumber_cm⁻¹": 724, "quartiles_cm⁻¹": [620, 760, 810]}, {"axis": "-0.52 -0.77 0.37", "force_constant_eV/Å²": 15.5, "own_wavenumber_cm⁻¹": 592, "quartiles_cm⁻¹": [500, 600, 690]}]}], "bonds_by_method_Å": {"H#1–C#2": {"r²SCAN": 1.096, "HSE06": 1.098, "PBEsol": 1.117, "RPBE": 1.104}}, "host_crystal": {"primitive_cell_Å": ["0.0000 5.0301 0.0000", "0.0000 0.0000 5.0588", "5.2461 0.0000 0.0000"], "supercell_matrices": {"96 sites": [[0, 0, 2], [1, 2, 0], [-2, 0, 1]]}}, "run_times": ["r²SCAN relaxation, force constants and local modes, in VASP, in the small cell (97 atoms): 2,618 s on 32 vCPUs (AMD EPYC).", "HSE06 relaxation and displacements, in VASP, in the small cell (97 atoms): 4,026 s on 32 vCPUs (AMD EPYC).", "PBEsol relaxation and displacements, in VASP, in the small cell (97 atoms): 533 s on 16 vCPUs (AMD EPYC).", "RPBE relaxation and displacements, in VASP, in the small cell (97 atoms): 623 s on 16 vCPUs (AMD EPYC).", "r²SCAN single point at another spin, in VASP, in the small cell (97 atoms): 175 s on 32 vCPUs (AMD EPYC)."]}